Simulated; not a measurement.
{"reaction": "Ru(Me-amd)2(CO) + HI → RuH(Me-amd)2I(CO)", "what": "Oxidative addition in the gas: the metal inserts into the I–H bond of HI.", "abbreviations": {"Me-amd": "N,N'-dimethylacetamidinate, C4H9N2"}, "about": "One reaction of two uncharged molecules in the gas. The first is a precursor for atomic layer or chemical vapour deposition, a fragment of one or the product of its earlier exchanges, and the other a co-reactant, etchant, by-product or radical that it may meet. Such reactions run where doses overlap, and are only analogues of those on a surface. The reaction was listed by rule, so the same pair may react faster in another way, and its molecules may never have been made. Each is taken as a monomer, though some, such as BH3 and many of Al's, dimerise. Formulas show which atoms are joined, and no multiple bonds.", "method": {"program": "PySCF 2.15.1, in Gaussian basis sets with density fitting. Elements beyond Kr have scalar-relativistic core potentials, and lighter ones no relativity.", "search": "The learned potential OrbMol-v2 searched each molecule's shapes, conformers and spins. It sought the path from random guesses with the bonds half made, and by drawing the free molecules together, and followed each saddle down on both sides. Isomers of one complex are taken to interconvert freely.", "structures": "The lowest few forms of each molecule and the lowest path's saddles were relaxed in ωB97X-D3(BJ), in def2-TZVP with def2-SVP on C and H. So were that path's intermediates, and the reactants' complex and the deepest one where the potential binds them by over 34 kJ/mol, in one whole spin. That functional also gave the harmonic vibrations (by finite differences), the dipoles, the Mayer bond orders and the Hirshfeld charges, whose free atoms are spherical, spin-restricted Hartree–Fock ones.", "energies": "Single points on those structures in def2-TZVPD, with no counterpoise correction. ωB97M-V is the main method, and each molecule has the spin that is lowest in it. Open shells are unrestricted, and so is a singlet saddle, pair's complex or molecule with a partly filled d shell, where ωB97X-D3(BJ) finds that lower. Those states were tested for stability only in that functional, from which the others start. The d⁰ molecules of Cr, Ru and Os were tested too, unless a doubt says otherwise, but are taken as open shells only where all four functionals prefer that by 8 kJ/mol or more, since exact exchange favours it. Other singlet molecules are restricted and untested. r²SCAN has no exact exchange, and usually puts barriers too low. Spin–orbit coupling is left out, but for the levels of free O, OH and halogen atoms, which are from separate first-order PBE0 runs in our DFT code.", "thermal_terms": "Ideal gases at 1 bar, of rigid rotors with unscaled harmonic vibrations, each in one conformer. The entropy of modes under about 100 cm⁻¹ is damped by Grimme's formula. All the methods share these terms.", "rates": "Transition-state theory from the free reactants over each saddle, with Eckart's tunnelling. That is in series with their meeting, as hard spheres 5 Å across, and with the products' parting, by detailed balance with such a meeting (or for a single product, with its falling apart at kT/h). They're forward rates, in the limit of high pressure, with any complex in a steady state. An error of 10 kJ/mol changes one eightfold at 300 °C. The shared entropies' error can be tenfold too, and isn't in the spread."}, "known_errors": ["Against measurements on small molecules, ωB97M-V missed three of our five marks. Its reaction enthalpies are off by 7 kJ/mol on average (8%) in 27 cases with no transition metal, which passed, and by 20 (24%) in 14 with one, which missed. Its 16 rates of abstraction are off threefold on average, which passed. Its 12 other rates are off twentyfold, and their changes between like cases by 106%, which missed. The worst are its only two of transition metals: Ti(NMe2)4 with NH3 is ten million times too slow, for no known reason, and Fe(CO)4 with H2, which changes spin, 20,000 times too fast. Its 20 activation energies are off by 7 kJ/mol (42%), which missed. In that order CCSD(T), which lacks that Ti case, is off by 6%, 16%, elevenfold, eightfold and 21%. Four more cases have no calculated rate. Nearly all the rates are of silanes and germanes, and none is of Mo, W, Ru, Rh or Ir, nor of an exchange between centres, a silylation, an addition to an oxo or a transfer of O.", "In 47 random cases with a rate, most of them small, a separate search from other random starts gave one over ten times higher in 1 (2%), by 300,000 times, and over ten times lower in 2.", "DFT refines only the potential's lowest saddle for a stage, unless that fails. "], "molecules": {"Ru(Me-amd)2(CO)": {"spin": "singlet", "charges_e": ["Ru +0.47"], "dipole_D": 2.3, "symmetry_number": 2}, "HI": {"spin": "singlet", "reacting_bonds": ["I–H 1.61 Å, order 0.99"], "charges_e": ["I -0.06"], "dipole_D": 0.51, "symmetry_number": 1}, "RuH(Me-amd)2I(CO)": {"spin": "singlet", "reacting_bonds": ["Ru–I 2.69 Å, order 0.94", "Ru–H 1.54 Å, order 0.82"], "charges_e": ["Ru +0.45"], "dipole_D": 5.91, "symmetry_number": 1}}, "the_parted_bond_in_the_product": "I–H 3.87 Å, order 0.00", "reaction_enthalpy_at_298_K_kJ_mol": {"ωB97M-V": -86.9, "PW6B95-D3(BJ)": -82.4, "PBE0-D3(BJ)": -90.4, "r²SCAN-D4": -101.1, "range": "18.7 kJ/mol, 21% of their mean size", "signs": "agree"}, "of_which_zero_point_kJ_mol": 16.9, "reaction_entropy_at_298_K_J_mol_K": -171.8, "ωB97M-V_reaction_free_energy_at_1_bar_kJ_mol": {"100 °C": -23.3, "200 °C": -7.0, "300 °C": 9.1, "400 °C": 25.0}, "paths": [{"whole_spin": "singlet", "tries": 356, "path": "The lowest found. A lower one may exist.", "another_search": "Those tries were in two searches, of which the other found no path.", "stages": [{"no_barrier": "On the potential the free reactants can fall together into an intermediate with both the old and the new bonds with no barrier. ωB97X-D3(BJ) single points at 19 places on that approach, from +28 to -102 kJ/mol over those molecules in their lowest spins, show none over 4 kJ/mol, though one between two of them wouldn't show, and that functional and basis tend to bind more than ωB97M-V does."}, {"saddle_between": "an intermediate with both the old and the new bonds and the product, by descents on the potential, whose saddle is like this one", "imaginary_mode_cm-1": "311i", "enthalpy_over_the_free_reactants_at_298_K_kJ_mol": {"ωB97M-V": -59.0, "PW6B95-D3(BJ)": -58.5, "PBE0-D3(BJ)": -69.0, "r²SCAN-D4": -75.8, "range": "17.3 kJ/mol, 26% of their mean size", "signs": "agree"}, "of_which_zero_point_kJ_mol": 9.0, "entropy_at_298_K_J_mol_K": -164.8, "parting": ["I–H 2.16 Å, order 0.20"], "forming": ["Ru–I 2.67 Å, order 0.85", "Ru–H 1.60 Å, order 0.58"], "other_bonds_between_the_two": ["C–H 1.73 Å, order 0.17"], "charge_on_the_first_reactants_atoms_e": 0.19, "structure_Å": "Ru 0.00 0.00 0.00; C 0.97 3.12 -0.03; H 1.76 3.74 -0.48; H 1.04 3.22 1.06; H -0.01 3.54 -0.34; N 1.07 1.73 -0.40; C 1.62 1.25 -1.50; C 2.40 2.04 -2.52; H 1.72 2.39 -3.31; H 3.17 1.42 -2.99; H 2.88 2.91 -2.06; N 1.32 -0.04 -1.61; C 1.52 -0.88 -2.76; H 1.69 -1.92 -2.43; H 2.40 -0.58 -3.35; H 0.64 -0.87 -3.43; C -1.18 -3.03 -0.60; H -2.19 -2.61 -0.65; H -1.22 -3.98 -0.05; H -0.86 -3.24 -1.64; N -0.32 -2.07 0.05; C 0.90 -2.30 0.51; C 1.61 -3.62 0.50; H 2.35 -3.63 -0.31; H 2.15 -3.77 1.45; H 0.91 -4.45 0.35; N 1.44 -1.15 0.94; C 2.85 -0.93 1.13; H 3.33 -1.79 1.62; H 2.99 -0.05 1.78; H 3.36 -0.72 0.17; C -0.67 0.19 1.73; O -1.01 0.29 2.82; I -1.82 0.70 -1.83; H -1.33 0.84 0.27"}], "lowest_complexes_found": [{"what": "an intermediate with both the old and the new bonds", "enthalpy_over_the_free_reactants_at_298_K_kJ_mol": {"ωB97M-V": -79.7, "PW6B95-D3(BJ)": -78.7, "PBE0-D3(BJ)": -88.2, "r²SCAN-D4": -102.0, "range": "23.3 kJ/mol, 27% of their mean size", "signs": "agree"}, "entropy_at_298_K_J_mol_K": -165.6, "parting": ["I–H 2.21 Å, order 0.16"], "forming": ["Ru–I 2.70 Å, order 0.86", "Ru–H 1.56 Å, order 0.75"], "charge_on_the_first_reactants_atoms_e": 0.24}, {"what": "the reactants' complex", "enthalpy_over_the_free_reactants_at_298_K_kJ_mol": {"ωB97M-V": -52.1, "PW6B95-D3(BJ)": -47.8, "PBE0-D3(BJ)": -50.7, "r²SCAN-D4": -49.4, "range": "4.3 kJ/mol, 9% of their mean size", "signs": "agree"}, "entropy_at_298_K_J_mol_K": -142.5, "parting": ["I–H 1.62 Å, order 0.94"], "forming": ["Ru–I 2.63 Å, order 0.61", "Ru–H 3.26 Å, order 0.03"], "charge_on_the_first_reactants_atoms_e": -0.17}]}], "rates": {"°C": [100, 200, 300, 400], "log10_rate_constant_cm3_per_molecule_and_s": {"ωB97M-V": [-9.6, -9.6, -9.7, -10.0], "PW6B95-D3(BJ)": [-9.6, -9.6, -9.7, -10.1], "PBE0-D3(BJ)": [-9.6, -9.6, -9.6, -9.7], "r²SCAN-D4": [-9.6, -9.6, -9.5, -9.6], "range": [0.0, 0.0, 0.2, 0.5]}, "ωB97M-V_log10_chance_per_collision": [0.0, 0.0, -0.2, -0.5], "ωB97M-V_limited_at_300_°C_by": "the reactants' meeting, so this is only a ceiling, and the need to line up can make the real rate far lower", "ωB97M-V_tunnelling_factor_at_the_highest_saddle": [1.0, 1.0, 1.0, 1.0]}, "doubts": ["A single product has to lose its energy in collisions, so at a reactor's low pressure the rate can be far lower, or the product may fall apart in another way.", "Some of these results are doubtful; see the notes after them."], "notes_on_the_results": {"doubts": ["Its highest saddle lies below the free reactants in electronic energy, where transition-state theory overstates the rate.", "The product's values are for its lowest isomer, whose new ligands are 131° apart. The path may end in a higher isomer that has them side by side, and no way between the two was sought."]}, "run_times": ["search over shapes, conformers and spins, with the learned potential OrbMol-v2, 2 runs (33 to 35 atoms): 243 to 339 s each on 16 vCPUs (AMD EPYC).", "ωB97X-D3(BJ) relaxations and vibrations, and single points in four functionals, in PySCF (33 atoms): 13,255 s on 16 vCPUs (AMD EPYC).", "search over shapes, conformers and spins, with the learned potential OrbMol-v2 (2 atoms): 7 s on 4 vCPUs (Intel Xeon).", "ωB97X-D3(BJ) relaxations and vibrations, and single points in four functionals, in PySCF (2 atoms): 11 s on 4 vCPUs (AMD EPYC).", "ωB97X-D3(BJ) relaxations and vibrations, and single points in four functionals, in PySCF (35 atoms): 24,772 s on 32 vCPUs (Intel Xeon).", "search for a reaction's path, with the learned potential OrbMol-v2, 2 runs (35 atoms): 2,923 to 6,046 s each on 16 vCPUs (AMD EPYC).", "ωB97X-D3(BJ) relaxation of a complex, its vibrations, and single points in four functionals, in PySCF, 3 runs (35 atoms): 9,586 to 16,499 s each on 32 vCPUs (AMD EPYC, Intel Xeon).", "ωB97X-D3(BJ) single points along a path, in PySCF (35 atoms): 3,180 s on 32 vCPUs (AMD EPYC).", "ωB97X-D3(BJ) saddle search and vibrations, and single points in four functionals, in PySCF (35 atoms): 4,730 s on 32 vCPUs (AMD EPYC)."]}